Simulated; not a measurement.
{"subject": "Segregation of Ga to the Σ5 (310)[001] symmetric tilt boundary of Mo (bcc)", "series": ["Guests at the Σ5 (310)[001] symmetric tilt boundary of Mo (bcc), in which the guest changes", "Ga at the grain boundaries of Mo (bcc), in which the boundary changes", "Ga at the Σ5 (310)[001] symmetric tilt boundary of bcc metals, in which the host changes"], "method": "Plane-wave PAW r²SCAN, at a cutoff of 450 eV, with no spin–orbit coupling, zero-point energy or entropy. The periodic cell has 130 sites and one guest for every 0.78 nm² of the boundary, 9.3 Å from its images. Its size is fixed, and its second boundary, whose atoms are held, is 13.2 Å away. The learned potential PET-MAD proposed forms at the boundary from 19 starts. r²SCAN relaxed 6 of those forms, mostly the likeliest to be lowest. The perfect crystal, in a cell of 128 sites, was searched likewise. The starts had the guest both on sites and in holes, and an atom that it replaces goes to the perfect crystal. A guest beside a vacancy wasn't tried, and a large one may lie lower there. Relaxations ran to 0.015 eV/Å, looser than the program's default, on 5 k-points with a Gaussian smearing of 0.25 eV. Each energy is a single point on 26 k-points, at a smearing of 0.15 eV, with a search for lower electronic states, extrapolated to no smearing. In those the program solves a few k-points and interpolates to the rest, which isn't its default, and the search's trials take a coarser mesh. The other cells' meshes are about as dense. The other methods are such single points on r²SCAN's lowest structures, scaled to their own volume of Mo: PBEsol (300 eV, lengths × 0.9932) and RPBE (300 eV, lengths × 1.008). Neighbours are an element's atoms up to 1.25 times as far as its nearest. A segregation energy is a form's energy less that of the guest's lowest form in the perfect crystal, so a negative one means that the boundary binds it. Whether the guest would dissolve or precipitate isn't tested.", "known_errors": "In our tests on 14 cases in metals, twice the area moved the lowest segregation energy by 0.04 eV on average (6% of the mean size, and at most 0.20 eV), and the change in the work of separation by 0.05 eV on average (5% of the mean size, and at most 0.39 eV). Harder searches on other potentials found a form over 0.05 eV lower, in the bulk or at the boundary, in none of 40 random cases, and on the faces in 1 of 40.", "lab_check": "This sort missed its lab check, of segregation energies in metals. Differences between guests' enthalpies in one metal were off by 0.43 eV, or 139% of their measured size. The median of three of our higher-energy boundaries stood for a polycrystal. Ours is the lowest site's energy at 0 K, while a measurement is made hot, and averages over many sites.", "clean_boundary": {"method": "r²SCAN", "crystal": "bcc", "sigma": 5, "disorientation_deg": 36.87, "energy_J_m2": 1.835, "excess_volume_A": 0.24, "work_of_separation_J_m2": 4.91, "roomiest_hole_radius_A": 2.19, "roomiest_hole_radius_in_the_bulk_A": 1.76, "repeat_in_coincidence_cells": 1, "found_by": "A search of 1,734 trials on interatomic potentials, ranked by the learned PET-MAD, varied the grains' slide, the boundary's number of atoms and its repeat, at the crystal's composition. r²SCAN relaxed the lowest candidates, and this is the lowest of those that ended soundly, or the simplest that ties with it."}, "in_the_perfect_crystal": [{"form": "in place of Mo", "r²SCAN": {"site_without_the_guest": {"neighbours": "14 Mo at a mean 2.91 Å", "Voronoi_volume_A3": 15.6}, "guest_to_neighbours_A": {"Mo": [2.76, 2.76, 2.76, 2.76, 2.76, 2.76, 2.76, 2.76, 3.11, 3.11, 3.11, 3.11, 3.11, 3.11]}, "guest_Voronoi_volume_A3": 15.9, "largest_move_of_the_host_A": 0.04, "guest_Bader_charge_e": -0.21}}], "at_the_boundary": [{"form": "in place of Mo, 1.2 Å from the plane", "such_places_per_nm2": 12.74, "r²SCAN": {"site_without_the_guest": {"neighbours": "11 Mo at a mean 2.87 Å", "Voronoi_volume_A3": 16.4}, "guest_to_neighbours_A": {"Mo": [2.57, 2.65, 2.68, 2.69, 2.71, 2.72, 2.98, 3.01, 3.02, 3.04]}, "guest_Voronoi_volume_A3": 16.4, "largest_move_of_the_host_A": 0.08, "guest_Bader_charge_e": -0.3, "segregation_energy_eV": -0.38}}, {"form": "in place of Mo, on the plane (the roomiest site)", "such_places_per_nm2": 6.37, "r²SCAN": {"site_without_the_guest": {"neighbours": "12 Mo at a mean 2.95 Å", "Voronoi_volume_A3": 17.3}, "guest_to_neighbours_A": {"Mo": [2.62, 2.62, 2.69, 2.69, 3.0, 3.0, 3.09, 3.09, 3.14, 3.14, 3.17, 3.18]}, "guest_Voronoi_volume_A3": 17.5, "largest_move_of_the_host_A": 0.05, "guest_Bader_charge_e": -0.23, "segregation_energy_eV": -0.17}}, {"form": "in place of Mo, 2.1 Å from the plane", "such_places_per_nm2": 12.74, "r²SCAN": {"site_without_the_guest": {"neighbours": "13 Mo at a mean 2.90 Å", "Voronoi_volume_A3": 16.0}, "guest_to_neighbours_A": {"Mo": [2.69, 2.7, 2.71, 2.74, 2.75, 2.78, 2.82, 3.04, 3.05, 3.07, 3.09, 3.12, 3.16]}, "guest_Voronoi_volume_A3": 16.3, "largest_move_of_the_host_A": 0.07, "guest_Bader_charge_e": -0.31, "segregation_energy_eV": -0.15}}, {"form": "in place of Mo, 3.1 Å from the plane (the tightest site)", "such_places_per_nm2": 12.74, "r²SCAN": {"site_without_the_guest": {"neighbours": "13 Mo at a mean 2.88 Å", "Voronoi_volume_A3": 15.6}, "guest_to_neighbours_A": {"Mo": [2.71, 2.72, 2.73, 2.74, 2.76, 2.76, 2.77, 2.79, 3.08, 3.08, 3.08, 3.14, 3.15, 3.33]}, "guest_Voronoi_volume_A3": 15.8, "largest_move_of_the_host_A": 0.06, "guest_Bader_charge_e": -0.23, "segregation_energy_eV": 0.08}}, {"form": "interstitial, on the plane", "such_places_per_nm2": 6.37, "r²SCAN": {"nearest_site_of_the_clean_cell_A": 2.01, "guest_to_neighbours_A": {"Mo": [2.41, 2.41, 2.48, 2.48, 2.52, 2.52, 2.57, 2.57]}, "guest_Voronoi_volume_A3": 12.9, "largest_move_of_the_host_A": 0.42, "guest_Bader_charge_e": -0.61, "segregation_energy_eV": 0.91}}, {"form": "near a site of Mo, whose atom it has pushed into a hole, 0.5 Å from the plane", "such_places_per_nm2": 6.37, "r²SCAN": {"site_without_the_guest": {"neighbours": "12 Mo at a mean 2.95 Å", "Voronoi_volume_A3": 17.3}, "guest_off_that_site_A": 0.94, "guest_to_neighbours_A": {"Mo": [2.46, 2.49, 2.57, 2.6, 2.66, 2.72, 2.73, 2.8, 2.87, 3.01]}, "guest_Voronoi_volume_A3": 14.7, "largest_move_of_the_host_but_for_the_pushed_atom_A": 0.81, "guest_Bader_charge_e": -0.42, "segregation_energy_eV": 1.33}}], "lowest_form": {"segregation_energy_eV": {"r²SCAN": -0.38, "PBEsol": -0.32, "RPBE": -0.33}, "agreement": "The methods agree on the sign. In r²SCAN, PBEsol and RPBE the boundary binds the guest. They span 0.06 eV, or 16% of the largest."}, "cohesion": {"method": "The cell is parted at the weakest cut that was found for the clean boundary (others may be as weak) by 13 Å of vacuum, with a dipole correction, and relaxed. The change in the work of separation is the guest's energy on the faces less that in its lowest form at the boundary (Rice and Wang's measure), so a positive one strengthens it and a negative one embrittles it. This is ideal brittle parting, with no plasticity, and it matters only as far as the guest gathers there. r²SCAN relaxed 2 of the potential's forms on the faces.", "lab_check": "This sort passed its lab check, of the sign of a guest's effect on cohesion in metals. Most of those measurements are loose, and the size of the change is unchecked.", "with_the_guest_in_its_lowest_form_on_or_just_under_either_face": {"form": "in place of Mo, in the outermost plane of a face", "r²SCAN": {"site_without_the_guest": {"neighbours": "7 Mo at a mean 2.79 Å"}, "guest_to_neighbours_A": {"Mo": [2.68, 2.68, 2.71, 2.71, 3.01, 3.09, 3.09, 3.12]}, "largest_move_of_the_host_A": 0.08, "guest_Bader_charge_e": -0.32, "change_in_work_function_eV": 0.07, "segregation_energy_eV": -1.81}, "change_in_work_of_separation_eV_per_guest": {"r²SCAN": -1.42, "PBEsol": -1.44, "RPBE": -1.39}, "at_this_coverage": {"r²SCAN": {"J_m2": -0.29, "percent_of_the_clean_work": -5.9}}, "agreement": "The methods agree on the sign. In r²SCAN, PBEsol and RPBE it lowers the work of separation of the boundary. They span 0.05 eV, or 3% of the largest."}, "with_the_guest_left_where_that_cut_finds_it": "the same form"}, "structure": {"about": "The lowest form at the boundary, relaxed in r²SCAN, in Å, from the guest outwards. The boundary is normal to z.", "cell": [[7.877, 4.982, 0.0], [-7.877, 4.982, 0.0], [0.0, 0.0, 26.391]], "atoms": "Ga 0.00 0.00 0.00; Mo 0.68 -0.08 2.47; Mo -1.61 0.99 -1.86; Mo 1.59 1.01 -1.90; Mo -1.28 1.97 1.30; Mo -1.58 -2.04 -0.83; Mo 1.58 -2.04 -0.86; Mo -0.02 -1.01 -2.80; Mo 1.87 1.99 1.27; Mo 3.02 -0.02 0.05; Mo 0.00 2.92 -0.83; Mo -3.24 -0.04 0.07; Mo 0.30 -2.99 1.26; Mo -2.46 -0.05 2.47; Mo -0.98 -2.06 3.39; Mo -2.84 -2.99 1.27; Mo -0.02 1.98 -3.84; Mo 3.14 -1.04 -2.86; Mo -3.17 -1.03 -2.85; Mo 3.15 2.96 -0.84; Mo -3.16 2.95 -0.84; Mo -0.03 -4.01 -1.84; Mo 2.18 -2.04 3.37; Mo 0.60 2.93 3.37; Mo -0.95 0.96 4.37; Mo 3.88 -0.06 2.45; Mo 2.19 0.95 4.36; Mo -4.43 1.99 1.27; Mo 1.55 -0.02 -4.84; Mo -1.60 -0.02 -4.83; Mo 1.56 -3.01 -3.83; Mo 1.56 3.96 -2.85; Mo -1.59 -3.01 -3.83; Mo -1.59 3.96 -2.85; Mo -2.54 2.94 3.36; Mo 4.71 0.99 -1.84; Mo -4.75 0.98 -1.84; Mo 3.14 1.97 -3.84; Mo -3.17 1.97 -3.83; Mo 0.62 -1.04 5.39; Mo -4.13 -2.06 3.37; Mo 0.63 -4.02 4.38; Mo -2.53 -1.05 5.39; Mo -4.10 0.97 4.37; Mo -5.60 -0.06 2.46; Mo -0.02 -2.01 -5.82; Mo 6.18 -0.05 0.07; Mo -6.40 -0.03 0.07; Mo 3.77 -1.04 5.38; Mo 0.62 1.95 6.36; Mo 1.55 2.96 -5.83; Mo -0.96 3.93 5.38; Mo -1.60 2.96 -5.83; Mo 4.71 -0.02 -4.82; Mo -4.75 -0.02 -4.82; Mo -0.02 0.97 -6.83; Mo -0.02 4.96 -4.83; Mo 3.13 -2.02 -5.84; Mo -3.17 -2.02 -5.84; Mo 5.34 0.96 4.37; Mo -0.95 -3.03 6.37; Mo -2.53 1.95 6.36; Mo 2.20 -3.03 6.37; Mo -0.95 -0.04 7.36; Mo 7.01 -0.05 2.45; Mo 3.13 0.97 -6.82; Mo -3.17 0.97 -6.82; Mo 3.77 1.96 6.37; Mo 2.20 -0.03 7.35; Mo -5.68 -1.05 5.38; Mo 1.55 -1.02 -7.81; Mo -1.60 -1.02 -7.81; Mo -4.10 -0.03 7.36; Mo 0.62 -2.03 8.37; Mo -0.02 3.97 -7.81; Mo -0.95 2.95 8.37; Mo -2.53 -2.03 8.37; Mo 5.35 -0.04 7.36; Mo 2.20 2.95 8.37; Mo 1.54 1.96 -8.82; Mo -1.61 1.96 -8.82; Mo 4.70 -1.01 -7.81; Mo -4.75 -1.01 -7.81; Mo -0.03 -3.02 -8.82; Mo 6.28 0.97 -6.83; Mo -6.32 0.97 -6.83; Mo 3.77 -2.03 8.37; Mo 0.63 0.96 9.36; Mo -2.53 0.96 9.36; Mo -0.01 -0.02 -9.82; Mo 3.78 0.96 9.36; Mo 4.69 1.96 -8.82; Mo -4.76 1.96 -8.82; Mo -0.95 -4.02 9.36; Mo 3.14 -0.01 -9.81; Mo -3.17 -0.01 -9.81; Mo -7.26 -0.04 7.36; Mo -0.95 -1.02 10.34; Mo 2.20 -1.02 10.34; Mo -5.68 0.96 9.36; Mo 1.46 -2.01 -10.74; Mo -1.70 -2.01 -10.74; Mo 0.63 3.96 10.34; Mo -0.12 2.97 -10.74; Mo -4.10 -1.02 10.34; Mo 3.03 2.97 -10.74; Mo -0.94 1.95 11.35; Mo 6.29 -0.02 -9.82; Mo -6.32 -0.02 -9.81; Mo 5.35 -1.02 10.34; Mo 2.21 1.95 11.35; Mo 0.64 -3.03 11.35; Mo 4.61 -2.01 -10.74; Mo -2.51 -3.03 11.35; Mo -1.27 0.93 -11.93; Mo 1.88 0.93 -11.93; Mo -4.09 1.95 11.35; Mo 0.62 -0.02 12.35; Mo 0.30 -4.05 -11.93; Mo -2.53 -0.02 12.35; Mo -4.42 0.93 -11.93; Mo 3.77 -0.02 12.35; Mo 5.03 0.93 -11.93; Mo -0.85 -2.01 -13.12; Mo 0.72 2.97 -13.12; Mo 2.30 -2.01 -13.12; Mo -5.68 -0.02 12.35; Mo -2.43 2.97 -13.12; Mo -4.00 -2.01 -13.12; Mo 6.92 -0.02 12.35"}, "run_times": ["relaxations with the learned potential PET-MAD, which propose the guest's sites, 3 runs (128 to 130 atoms): 104 to 129 s each on 16 vCPUs (AMD EPYC, Intel Xeon).", "r²SCAN relaxation, 14 runs (128 to 131 atoms): 177 to 1,069 s each on 8 vCPUs (AMD EPYC, AMD EPYC 9755, Intel Xeon).", "r²SCAN single point, with a search for lower electronic states, in the DFT code, 9 runs (128 to 131 atoms): 340 to 1,694 s each on 16 vCPUs (AMD EPYC, AMD EPYC 9755, Intel Xeon).", "PBEsol stresses of the perfect crystal, for its lattice, in the DFT code (1 atoms): 5 s on 16 vCPUs (AMD EPYC).", "PBEsol single point, with a search for lower electronic states, in the DFT code, 3 runs (128 to 130 atoms): 144 to 467 s each on 16 vCPUs (AMD EPYC, Intel Xeon).", "RPBE stresses of the perfect crystal, for its lattice, in the DFT code (1 atoms): 4 s on 16 vCPUs (AMD EPYC).", "RPBE single point, with a search for lower electronic states, in the DFT code, 3 runs (128 to 130 atoms): 100 to 261 s each on 16 vCPUs (AMD EPYC, Intel Xeon).", "PBEsol single point, with a search for lower electronic states, in the DFT code, 2 runs (130 atoms): 21 to 34 s each on one H100.", "RPBE single point, with a search for lower electronic states, in the DFT code, 2 runs (130 atoms): 19 to 25 s each on one H100.", "r²SCAN relaxation, 3 runs (130 to 131 atoms): 18 to 20 s each on one H100.", "r²SCAN single point, with a search for lower electronic states, in the DFT code (130 atoms): 69 s on one H200.", "r²SCAN single point, with a search for lower electronic states, in the DFT code (130 atoms): 70 s on one H100.", "PBEsol single point, with a search for lower electronic states, in the DFT code (130 atoms): 28 s on one H200.", "RPBE single point, with a search for lower electronic states, in the DFT code (130 atoms): 28 s on one H200."]}